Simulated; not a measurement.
{"film": "amorphous InGaZnO₄ of low density (5.24 g/cm³)", "defect": "an added N₂ molecule", "series": "N₂ molecules in amorphous InGaZnO₄ of low density (5.24 g/cm³), from site to site", "method": "Plane-wave PAW DFT in our DFT code, at the one k-point (¼, ¼, ¼) and at the film's own fixed lattice. r²SCAN found the structures, with the middle of a smooth cutoff at 330 eV in the searches and then at 540 eV. HSE06, DD-PBE0 and HISS are single points at those structures, at 510 eV. DD-PBE0 has 1/ε∞ = 0.307 of exact exchange, by the film's calculated ε∞, and HISS is a double range-separated hybrid. An even number of electrons was relaxed without spin, and then tested for a lower magnetic state in r²SCAN, but not in the hybrids. \"HSE06, relaxed\" is no single point, but has each structure converged again in HSE06. At each charge DFT relaxed starting structures about the site. Where a first round of those gave a form of the wanted sort, with an even number of electrons, a learned potential proposed more. The lowest form of that sort was taken, which needn't be the lowest in the cell. Where hops were searched, it then settled, step by step, into any lower minimum that it reaches with its charge kept, either over less than 0.2 eV or, if that minimum is no hop away, by a way no higher than its lowest hop. The film wasn't annealed about it. Only whole, neutral N₂ was searched. The first starts lay within about 3.5 Å of the chosen O, and were followed wherever they relaxed to. No dispersion correction was added, which would lower a molecule's energy in the film. Its turning and rattling are treated as harmonic vibrations, which is crude in a wide void. A hop moves the defect by over 1.5 Å, or changes which anions are bonded to each other. It keeps its charge all the way, and in r²SCAN has a barrier back of at least 0.15 eV. Ways on which the charge leaves for a band weren't aimed at, and don't count. A hop may only cross the void that it's in, and leaving that can take several times as much, so the lowest doesn't show how mobile it is. It starts beside its cell's widest void, so the barriers to leaving that are probably higher than those between narrower places. A hop's barrier is r²SCAN's highest saddle over the start, with no zero-point energy or correction for images. Where it has several, those within 0.1 eV of that one were tested too, and some lower ones, as where its prefactor is large. Its rate adds the waiting time over any of them that lengthens the wait by a quarter or more in some method. An untested one may still be the slowest. A rate is along that one way, and counts no time in any minimum but the start. A hop's end may fall further. A single hop may be undone, so these aren't the activation energies of diffusion. Climbing-image nudged elastic bands (NEBs) ran towards the likeliest neighbouring minima. A saddle was sought at each hump, and any that converged was relaxed down both sides, until saddles, or NEBs with no hump, joined the two ends, or a few rounds had run. The lowest hops found are given, with each sort of end in turn. Rates are from harmonic transition-state theory with quantum modes and no thermal expansion, times Skodje and Truhlar's tunnelling factor for a parabolic barrier. A prefactor is one saddle's rate divided by exp(−barrier/kT), so it includes the zero-point energy, which the barrier leaves out. Every method's rate has r²SCAN's prefactor, in which any other mode within 15 cm⁻¹ of zero counts as 15. The modes are the whole cell's, at the lower cutoff. Structures and charges are r²SCAN's. A way that was still unjoined after a few rounds of NEBs was dropped, unless those put it under every joined hop, in which case more were run. In, Ga and Zn count as bonded to O, F or N within 2.65, 2.35 and 2.5 Å, and to Cl within 0.35 more. Two anions are bonded within 2.1 Å, or 2.3 with Cl. A metal's count of O leaves out an added O₂. Its bond to O is broken or made if it passes that length by 0.15 Å on both sides.", "film's_making": "The film is modelled by 8 cubic, periodic and stoichiometric cells of 168 atoms, with no surface and no hydrogen of their own. A learned potential cooled each from a melt, at 10 K/ps from 1,900 to 700 K, in a swollen box that it then released, which left it less dense, with wider voids. r²SCAN relaxed the cells to zero pressure, though a cube keeps a shear stress of about 1 GPa, and aged them: it put a vacancy (neutral, and +2) or a proton at each O, or a hydride beside each metal atom, relaxed, undid that and relaxed again, and kept any form that was over 0.04 eV lower with no O–O or metal–metal bond. A wider search can still find lower ones. A sputtered or ALD film isn't made so, and its structure may differ.", "known_errors": "At 14 sites of seven such defects in two compositions, r²SCAN's search was repeated with about twice the starts and paths. Two, of F and Cl in an O's place, found lower starts and hadn't ended. Of the others' 14 lowest barriers, eight stayed within 0.05 eV, and six fell, by 3 to 23%, so a lower hop is often missed. Converged again in cells four times as large, in r²SCAN at the lower cutoff, 13 barriers moved by 0.06 eV (root mean square; 4% of their mean), and one of them by about 20%. Another, which moves 26 atoms, didn't converge there. At the same structures, 94 r²SCAN barriers, none of them O₂'s, differed in VASP by 0.05 eV (root mean square; 4% of their mean), and the oxide ion's by 9%. Against the RPA at the same structures, 131 barriers of F, Cl, N₂ and the oxide ion differed by 8% in r²SCAN, 4% in HSE06, 5% in DD-PBE0 and 14% in HISS (root mean squares, over their mean of 1.3 eV). These defects' prefactors weren't tested, and nor was the harmonic approximation.", "lab_check": "We know of no measured barrier or rate that is surely this defect's, so these values are unchecked.", "cell": {"atoms": "In24 Ga24 Zn24 O96", "side_Å": 13.34, "film's_density_g/cm³": 5.24}, "site": "cell 8, site 122, an O that was chosen beside its cell's widest void", "charges": [{"charge": "0", "start": {"it_is": "an N₂ molecule", "bonds": ["N–N at 1.094 Å"], "its_anions": [{"atom": "N", "its_metals_(and_how_many_O_each_has)": "none", "Bader_charge_e": -0.01}, {"atom": "N", "its_metals_(and_how_many_O_each_has)": "none", "Bader_charge_e": -0.04}]}, "search": "12 relaxations at neighbouring places, 15 NEBs and 8 saddles, some of which may be the same", "hops": [{"hop": "N₂ moves to another place", "its_move_Å": 4.6, "saddles_on_the_way": 2, "film's_change": {"furthest_move": "N by 5.25 Å", "move_over_0.5_Å": "2 N, 12 O, 5 Zn and 3 Ga", "bonds_broken": "1 In–O, 1 Ga–O and 6 Zn–O", "bonds_made": "2 In–O, 2 Ga–O and 5 Zn–O"}, "saddle": {"its_unstable_mode_moves_most": "N", "bonds": ["N–N at 1.095 Å"], "its_anions": [{"atom": "N", "its_metals_(and_how_many_O_each_has)": "none", "Bader_charge_e": -0.03}, {"atom": "N", "its_metals_(and_how_many_O_each_has)": "none", "Bader_charge_e": -0.02}], "atoms_within_3.5_Å_of_the_moving_N_xyz": "N 0.00 0.00 0.00; N -0.68 -0.79 0.33; O -2.52 0.57 -0.73; O 1.57 -1.84 1.28; Ga 1.75 -2.03 -0.57; O 0.63 -1.86 -2.01; Zn 2.05 -0.04 1.98; O -1.00 1.89 1.95; Ga -2.39 1.66 0.73; O 1.97 1.85 1.45; Zn -3.34 -0.88 0.41; O 3.30 -0.98 -0.61", "imaginary_wavenumber_cm⁻¹": 72}, "end": {"it_is": "an N₂ molecule", "bonds": ["N–N at 1.094 Å"], "its_anions": [{"atom": "N", "its_metals_(and_how_many_O_each_has)": "none", "Bader_charge_e": -0.03}, {"atom": "N", "its_metals_(and_how_many_O_each_has)": "none", "Bader_charge_e": -0.01}]}, "end_over_the_start_eV": {"r²SCAN": 0.38, "HSE06": 0.47, "DD-PBE0": 0.51, "HISS": 0.67, "HSE06, relaxed": 0.46}, "barrier_eV": {"r²SCAN": 1.3, "HSE06": 1.41, "DD-PBE0": 1.4, "HISS": 1.47, "HSE06, relaxed": 1.41}, "barrier's_range_across_methods": {"eV": 0.17, "percent_of_their_mean": 12}, "repeats": [{"method": "Exact exchange with RPA correlation in our DFT code, on r²SCAN's orbitals, with a screening cutoff of 200 eV and at the same k-point and structures. The program warns of so coarse a mesh, but in one InGaZnO₄ cell a 2×2×2 one moved a level and two barriers of vacancies or H by under 0.01 eV (about 1% of a barrier).", "barrier_eV": 1.3}], "zero-point_change_eV": 0.02, "rates": {"100 °C": {"prefactor_THz": 2.0, "log10_of_the_rate_per_second": {"r²SCAN": -5.2, "HSE06": -6.7, "DD-PBE0": -6.6, "HISS": -7.5, "HSE06, relaxed": -6.7}, "range_in_decades": 2.2}, "250 °C": {"prefactor_THz": 2.2, "log10_of_the_rate_per_second": {"r²SCAN": -0.2, "HSE06": -1.2, "DD-PBE0": -1.1, "HISS": -1.8, "HSE06, relaxed": -1.2}, "range_in_decades": 1.6}, "400 °C": {"prefactor_THz": 2.2, "log10_of_the_rate_per_second": {"r²SCAN": 2.6, "HSE06": 1.8, "DD-PBE0": 1.9, "HISS": 1.4, "HSE06, relaxed": 1.8}, "range_in_decades": 1.2}}, "notes": ["Much of the cell rearranges on the way, so its barrier and prefactor may depend strongly on the cell's size."]}], "barriers_of_the_other_hops_that_were_found,_in_r²SCAN_at_the_lower_cutoff_eV": [1.79, 3.14]}], "note_on_the_runs": "A run of rough relaxations has up to four, with the time of all and the steps of the longest.", "run_times": ["rough r²SCAN relaxations of a search, in our DFT code, 3 runs (170 atoms): 1,300 to 3,750 s each on 4 vCPUs (AMD EPYC, Intel Xeon).", "rough r²SCAN bands, with their saddles and descents, in our DFT code, 15 runs (170 atoms): 193 to 7,133 s each on 4 vCPUs (AMD EPYC, Intel Xeon).", "r²SCAN saddle search and single point, in our DFT code (170 atoms): 256 s on 8 vCPUs (AMD EPYC).", "single points in HSE06, DD-PBE0, HISS, with the search for lower states, in our DFT code, 2 runs (170 atoms): 41 to 44 s each on one H100.", "HSE06 saddle search and single point, in our DFT code (170 atoms): 33 s on one H100.", "r²SCAN relaxation and single point, in our DFT code (170 atoms): 471 s on 8 vCPUs (Intel Xeon).", "HSE06 relaxation and single point, in our DFT code (170 atoms): 26 s on one H100.", "the whole cell's rough r²SCAN force constants, by finite differences, in our DFT code, 2 runs (170 atoms): 260 to 280 s each on one H100.", "single point with r²SCAN, then the RPA, in our DFT code, 2 runs (170 atoms): 330 to 331 s each on one H100."]}